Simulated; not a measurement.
{"subject": "a clean grain boundary", "material": "RuAl (CsCl type)", "boundary": "Σ51 (117)[1-10] symmetric tilt boundary", "method": "Plane-wave PAW DFT in our DFT code, at 0 K, without vibrations or spin–orbit coupling. The cell is a periodic bicrystal of 120 atoms, with two equivalent boundaries about 13 Å apart. r²SCAN relaxed its atoms (to 0.01 eV/Å, from a shaken start in place of the program's test for saddles) and its third vector, with the other two held at r²SCAN's bulk lattice. The boundary's energy is the bicrystal's excess over the perfect crystal, on the same k-points in the plane. The work of separation is the energy to part one boundary into two faces in the same repeat, so it has no plastic work and no larger reconstruction. The faces are as the cut leaves them, and may keep part of the boundary. r²SCAN relaxed the faces on a coarser mesh, and their energy is on the bicrystal's. The values in PBEsol and RPBE are single points on r²SCAN's structures, scaled evenly to each method's own bulk volume. The bicrystal's mesh has 56 k-points, a Gaussian smearing of 0.15 eV is extrapolated to none, and the smooth cutoff's middle is 450 eV in r²SCAN, 450 eV in PBEsol and 450 eV in RPBE. The search for lower electronic states was on for these energies.", "search": "Potentials only proposed the structures. 750 trials, many with annealing, varied the grains' slide and the boundary's number of atoms, in repeats of up to 2 coincidence cells, at the crystal's own composition. Most ran on the learned potential NEP89, and the learned potential PET-MAD ranked the best. The first two searches, which were independent, ended on the same energy. r²SCAN relaxed 5 candidates, and this is the lowest that ended soundly, or the simplest within 0.003 J/m² plus 0.7% of it. The cut is the weakest that the potential found among 102 flat and wavy ones, with the two weakest compared in r²SCAN.", "lab_check": "Our energies of conducting compounds' boundaries have no lab check, as we found no usable measurement.", "our_tests": "These are of samples from all our crystals. Of 62 boundaries searched again, about three times as long and from other seeds, 4 fell by 3 to 5% in energy and no other by over 1%. In 30, grains 1.7 times as thick changed the energy by 1.3% on average (at most 6.5%), and the excess volume by 0.03 Å (10% of its mean). Relaxing 13 again, with no symmetry and the program's own tolerances and test for saddles, left 12 within 0.5%, while one grain of the other transformed. On six, VASP's r²SCAN was within 3% of our DFT code's in the work of separation, and in the energy within 4%, or 0.003 J/m² for a twin of 0.02.", "doubts": ["Its work of separation is an upper bound, as a larger repeat or a further search may find a weaker cut."], "geometry": {"relation": "The upper grain is the lower one turned by 180° about the boundary's normal.", "disorientation_deg": 22.8, "lower_grain's_directions": {"x": "[1-10]", "y": "[77-2]"}, "r²SCAN_lattice_constants_A": [2.983, 2.983, 2.983], "in_series": ["symmetric tilt about [1-10], at 22.8° (the tilt angle, which is 0° on (001))"]}, "boundary_energy_J_m2": {"r²SCAN": 1.546, "PBEsol": 1.567, "RPBE": 1.388}, "work_of_separation_J_m2": {"r²SCAN": 3.79, "PBEsol": 4.13, "RPBE": 3.32}, "agreement": "The methods agree on the sign of the boundary's energy, and span 12% of r²SCAN's value. The methods agree on the sign of the work of separation, and span 21% of r²SCAN's value.", "r²SCAN_plain_faces": {"about": "r²SCAN relaxed the perfect crystal's slab, 14 Å thick or more and in its smallest repeat, at the flat cut on this plane that the potential found weakest. Where the grains' planes differ, it's the mean of their two slabs. The work to those faces is the work of that cleaving less the boundary's energy.", "work_of_cleaving_the_perfect_crystal_J_m2": 5.54, "work_of_separation_to_those_faces_J_m2": 3.99}, "r²SCAN_form": {"about": "A bond joins unlike atoms within 3.23 Å, so any between like atoms go uncounted. An atom is disturbed if its nearest shells, of twelve or more atoms, lie, as a root mean square, over a tenth of the shortest bond from their places in either grain. A hole's radius is the distance from its middle to the nearest nucleus. Counts are for one boundary.", "excess_volume_A3_per_A2": 0.19, "repeat_in_coincidence_cells": 1, "repeat's_area_A2": 63.5, "the_boundary's_plane_is": "a mirror", "disturbed_atoms_per_nm2": 39.3, "net_bonds_missing_per_nm2": 9.4, "bonds_cut_in_separation_per_nm2": 39.3, "shortest_distances_A": {"bicrystal": {"Al–Al": 2.67, "Al–Ru": 2.41, "Ru–Ru": 2.57}, "bulk": {"Al–Al": 2.98, "Al–Ru": 2.58, "Ru–Ru": 2.98}}, "roomiest_hole's_radius_A": {"bicrystal": 2.03, "bulk": 1.67}}, "r²SCAN_sites": {"about": "The 12 most disturbed of the boundary's unlike sites, and then the bulk's.", "columns": ["element", "height_over_the_boundary_A", "in_each_repeat", "bonds", "shortest_bond_A", "mean_bond_A", "voronoi_volume_A3", "bader_charge_e", "moment_muB"], "rows": [["Al", 0.0, 1, 7, 2.41, 2.45, 12.1, 2.1, 0.0], ["Ru", 0.0, 1, 7, 2.41, 2.54, 13.3, -1.98, 0.42], ["Al", 0.0, 1, 7, 2.41, 2.6, 14.6, 1.9, 0.0], ["Ru", 0.0, 1, 7, 2.41, 2.72, 16.4, -1.26, 0.01], ["Al", 1.33, 2, 7, 2.41, 2.47, 12.4, 2.11, 0.0], ["Ru", 1.28, 2, 7, 2.47, 2.53, 13.2, -2.14, -0.27], ["Al", 0.0, 1, 8, 2.6, 2.62, 13.3, 2.11, 0.0], ["Ru", 0.0, 1, 8, 2.59, 2.61, 13.9, -2.22, 0.0], ["Ru", 0.0, 1, 8, 2.45, 2.53, 12.8, -2.49, 0.03], ["Ru", 1.7, 2, 8, 2.43, 2.68, 15.1, -1.62, 0.02], ["Al", 1.83, 2, 8, 2.47, 2.69, 14.9, 1.87, 0.0], ["Ru", 2.61, 2, 7, 2.48, 2.53, 13.1, -2.12, 0.3], ["Ru", "bulk", null, 8, 2.58, 2.58, 13.3, -2.12, 0.0], ["Al", "bulk", null, 8, 2.58, 2.58, 13.3, 2.12, 0.0]]}, "r²SCAN_other_forms": [{"repeat_in_coincidence_cells": 1, "boundary_energy_J_m2": 1.553, "excess_volume_A3_per_A2": 0.19}, {"repeat_in_coincidence_cells": 2, "boundary_energy_J_m2": 1.63, "excess_volume_A3_per_A2": 0.23}], "r²SCAN_structure": {"about": "The relaxed bicrystal, in Cartesian Å. One boundary lies at z = 12.73, and the other at about 0.", "cell": [[4.219, 0.0, 0.0], [2.109, 15.064, 0.0], [0.0, 0.0, 25.45]], "atoms": ["Al 3.16 4.44 0.00", "Al 1.05 6.44 0.00", "Al 3.16 8.19 0.00", "Ru 3.16 10.60 0.00", "Ru 5.27 12.86 0.00", "Ru 3.16 14.97 0.00", "Ru 3.16 2.03 0.00", "Ru 1.05 4.16 1.28", "Al 5.27 10.81 1.33", "Al 3.16 12.84 1.46", "Ru 3.16 6.27 1.56", "Al 5.27 14.88 1.58", "Ru 5.27 8.41 1.70", "Al 1.05 1.74 1.83", "Ru 3.16 10.49 2.61", "Al 3.16 3.93 2.65", "Ru 5.27 12.60 2.95", "Al 1.05 6.11 3.01", "Ru 3.16 14.65 3.17", "Al 3.16 8.09 3.37", "Ru 3.16 1.57 3.49", "Al 5.27 10.16 3.96", "Ru 1.05 3.64 4.00", "Al 3.16 12.31 4.37", "Ru 3.16 5.75 4.47", "Al 5.27 14.35 4.72", "Ru 5.27 7.82 4.89", "Al 1.05 1.31 5.05", "Ru 3.16 9.90 5.37", "Al 3.16 3.36 5.46", "Ru 5.27 11.97 5.81", "Al 1.05 5.46 5.90", "Ru 3.16 14.04 6.19", "Al 3.16 7.53 6.36", "Ru 3.16 1.02 6.53", "Al 5.27 9.60 6.83", "Ru 1.05 3.09 6.91", "Al 3.16 11.70 7.27", "Ru 3.16 5.16 7.35", "Al 5.27 13.75 7.68", "Ru 1.05 7.24 7.83", "Al 1.05 0.71 8.01", "Ru 3.16 9.31 8.26", "Al 3.16 2.75 8.35", "Ru 5.27 11.42 8.72", "Al 1.05 4.90 8.77", "Ru 3.16 13.49 9.23", "Al 3.16 6.97 9.35", "Ru 3.16 0.41 9.55", "Al 5.27 8.96 9.71", "Ru 1.05 2.47 9.77", "Al 3.16 11.13 10.07", "Ru 3.16 4.58 10.12", "Al 5.27 13.32 10.89", "Ru 1.05 6.65 11.03", "Al 1.05 0.19 11.15", "Ru 3.16 8.79 11.16", "Al 3.16 2.23 11.27", "Al 1.05 4.25 11.39", "Ru 5.27 10.91 11.44", "Al 3.16 10.63 12.73", "Al 5.27 8.63 12.73", "Al 3.16 6.87 12.73", "Ru 3.16 4.46 12.73", "Ru 1.05 2.20 12.73", "Ru 3.16 0.09 12.73", "Ru 3.16 13.03 12.73", "Ru 5.27 10.91 14.01", "Al 1.05 4.25 14.06", "Al 3.16 2.23 14.18", "Ru 3.16 8.79 14.29", "Al 1.05 0.19 14.30", "Ru 1.05 6.65 14.42", "Al 5.27 13.32 14.56", "Ru 3.16 4.58 15.33", "Al 3.16 11.13 15.38", "Ru 1.05 2.47 15.68", "Al 5.27 8.96 15.74", "Ru 3.16 0.41 15.90", "Al 3.16 6.97 16.10", "Ru 3.16 13.49 16.22", "Al 1.05 4.90 16.68", "Ru 5.27 11.42 16.73", "Al 3.16 2.75 17.10", "Ru 3.16 9.31 17.19", "Al 1.05 0.71 17.44", "Ru 1.05 7.24 17.62", "Al 5.27 13.75 17.77", "Ru 3.16 5.16 18.10", "Al 3.16 11.70 18.18", "Ru 1.05 3.09 18.54", "Al 5.27 9.60 18.62", "Ru 3.16 1.02 18.92", "Al 3.16 7.53 19.09", "Ru 3.16 14.04 19.26", "Al 1.05 5.46 19.55", "Ru 5.27 11.97 19.64", "Al 3.16 3.36 19.99", "Ru 3.16 9.90 20.08", "Al 1.05 1.31 20.40", "Ru 5.27 7.82 20.56", "Al 5.27 14.35 20.73", "Ru 3.16 5.75 20.98", "Al 3.16 12.31 21.08", "Ru 1.05 3.64 21.45", "Al 5.27 10.16 21.49", "Ru 3.16 1.57 21.96", "Al 3.16 8.09 22.08", "Ru 3.16 14.65 22.28", "Al 1.05 6.11 22.44", "Ru 5.27 12.60 22.50", "Al 3.16 3.93 22.80", "Ru 3.16 10.49 22.84", "Al 1.05 1.74 23.62", "Ru 5.27 8.41 23.75", "Al 5.27 14.88 23.87", "Ru 3.16 6.27 23.89", "Al 3.16 12.84 23.99", "Al 5.27 10.81 24.12", "Ru 1.05 4.16 24.17"]}, "notes_on_the_results": {"doubts": ["In r²SCAN the bicrystal is spin-polarised.", "In r²SCAN, PBEsol and RPBE the cleaved cell is spin-polarised."]}, "run_times": ["search for the boundary's low forms, on the learned potential NEP89 (in LAMMPS) and the learned potential PET-MAD, 2 runs: 796 to 869 s each on 16 vCPUs (AMD EPYC).", "r²SCAN relaxation of the bulk, in our DFT code (2 atoms): 21 s on 16 vCPUs (AMD EPYC).", "r²SCAN relaxation of one form of the boundary, with single points of it and of the perfect crystal, in our DFT code, 3 runs (116 to 120 atoms): 288 to 413 s each on 16 vCPUs (AMD EPYC).", "r²SCAN relaxation of one form of the boundary, with single points of it and of the perfect crystal, in our DFT code, 2 runs (236 atoms): 606 to 746 s each on 32 vCPUs (Intel Xeon).", "r²SCAN single points of the bicrystal and the perfect crystal, in our DFT code, 3 runs (120 to 236 atoms): 3,124 to 11,724 s each on 32 vCPUs (AMD EPYC 9755, Intel Xeon).", "search for the weakest cut, on the learned potential PET-MAD (120 atoms): 112 s on 16 vCPUs (AMD EPYC).", "r²SCAN relaxation and single point of the cleaved cell, in our DFT code, 2 runs (120 atoms): 10,308 to 14,009 s each on 32 vCPUs (Intel Xeon).", "PBEsol relaxation of the bulk, in our DFT code (2 atoms): 11 s on 16 vCPUs (AMD EPYC).", "PBEsol single points of the bicrystal and the perfect crystal, in our DFT code (120 atoms): 600 s on 16 vCPUs (AMD EPYC).", "PBEsol single point of the cleaved cell, in our DFT code (120 atoms): 4,532 s on 32 vCPUs (Intel Xeon).", "RPBE relaxation of the bulk, in our DFT code (2 atoms): 16 s on 16 vCPUs (AMD EPYC).", "RPBE single points of the bicrystal and the perfect crystal, in our DFT code (120 atoms): 568 s on 16 vCPUs (AMD EPYC).", "RPBE single point of the cleaved cell, in our DFT code (120 atoms): 2,172 s on 32 vCPUs (Intel Xeon).", "search for the perfect crystal's weakest flat cut, on the learned potential PET-MAD (68 atoms): 27 s on 8 vCPUs (Intel Xeon).", "r²SCAN relaxation and single point of the cleaved cell, in our DFT code (68 atoms): 6,798 s on 16 vCPUs (AMD EPYC 9755)."]}